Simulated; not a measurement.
{"formula": "Sr3Te2O9", "space_group": "P6_3/mmc", "property": "effective masses", "method": {"name": "r²SCAN without spin–orbit coupling or phonons, as the bare bands' conductivity masses, averaged over each edge's carriers at 300 K", "program": "The DFT code and BoltzTraP2 26.3.1", "known_error": "In our tests against HSE06 with spin–orbit coupling, r²SCAN's mean masses were 8% off for the electrons of 12 semiconductors and 13% off for the holes of nine, which were mostly too light."}, "notes": ["A carrier's mass is the harmonic mean over directions.", "The distance to the next band is the least at one k-point, among the states within 0.1 eV of the edge.", "The remaining notes are on the crystal's structure and ground state.", "The gap in r²SCAN is typically 20 to 30% too narrow, by our tests."], "structure": {"cell": {"a": 5.661, "c": 13.97}, "sites": [["Sr", "2c", "1/3", "2/3", 0.25], ["Sr", "4f", "1/3", "2/3", 0.5551], ["Te", "4e", 0, 0, 0.1477], ["O", "6h", 0.8519, 0.7038, 0.25], ["O", "12k", 0.1698, 0.3396, 0.089]], "relaxed_in": "r²SCAN", "starting_structure": "a guess, made by putting other elements into another crystal's structure, and relaxing or resizing it with learned potentials"}, "values": {"electron_mass_mₑ": 0.45, "electron_masses_by_direction_mₑ": {"in the ab plane": 0.44, "along c": 0.5}, "electron_density_of_states_mass_mₑ": 0.44, "effective_density_of_conduction_states_at_300_K_per_cm3": 7.4e+18, "conduction_bottom_at": "Γ", "distance_to_the_next_conduction_band_eV": 0.5, "hole_mass_mₑ": 1.9, "hole_masses_by_direction_mₑ": {"in the ab plane": 1.7, "along c": 2.6}, "hole_density_of_states_mass_mₑ": 1.9, "effective_density_of_valence_states_at_300_K_per_cm3": 6.4e+19, "valence_top_at": "Γ", "distance_to_the_next_valence_band_eV": 0.0}, "ground_state": {"method": "r²SCAN", "program": "dft", "energy_above_hull_meV_per_atom": 62, "magnetic_order": "none"}, "run_times": {"this_property": ["r²SCAN single point with band energies, 5 runs (28 atoms, 32 k-points): from 8 s (bands at 20 k-points) to 42 s (bands at 320 k-points) on 16 vCPUs (AMD EPYC), summing to 2.1 min.", "r²SCAN single point with band energies (28 atoms, 32 k-points, bands at 15 k-points): 19 s on 4 vCPUs (AMD EPYC).", "BoltzTraP2, band interpolation and Boltzmann transport (28 atoms, 11 bands, 235 irreducible k-points): 13 s on 4 vCPUs (AMD EPYC).", "Together these used 35 vCPU-minutes."]}}